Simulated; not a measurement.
{"formula": "Sr2Pd4Si3", "space_group": "Cmce", "property": "Bader charges", "method": {"name": "r²SCAN, with Bader's analysis of the density", "program": "our DFT code", "known_error": "In our tests on over 100 crystals, our DFT code's and VASP's mean charges of an element differed by 0.01 e in the median, and by about 0.3 e at most, in perchlorates, where our DFT code's match a calculation with all the electrons."}, "notes": ["Sites are numbered by element in the order of the structure's list, and are given only where an element's atoms differ by 0.05 e or more.", "A Bader charge is not an oxidation state: in a salt it's usually smaller, and in an alloy it also counts how the atoms share the space.", "Our own script averages the atoms' charges, and gives any maximum of the density on a bond between two like atoms of a non-metal or metalloid to those atoms.", "Electrons between the atoms, as in an electride, count as an atom's unless the density has a maximum there."], "values": {"mean_charges_e": {"Sr": 1.34, "Pd": -0.73, "Si": 0.08}, "charges_of_unlike_sites_e": {"Pd1": -0.68, "Pd2": -0.77, "Si1": -0.32, "Si2": 0.28}, "mean_basin_volumes_Å3": {"Sr": 17.0, "Pd": 20.2, "Si": 16.7}}, "structure": {"cell": {"a": 5.584, "b": 15.654, "c": 7.549}, "sites": [["Sr", "8f", 0, 0.1035, 0.4042], ["Pd", "8e", 0.25, 0.4276, 0.25], ["Pd", "8f", 0, 0.1953, 0.0148], ["Si", "4a", 0, 0, 0], ["Si", "8e", 0.25, 0.2702, 0.25]], "relaxed_in": "r²SCAN", "starting_structure": "a guess, made by putting other elements into a known structure and scaling its cell"}, "ground_state": {"method": "r²SCAN", "program": "our DFT code", "energy_above_hull_meV_per_atom": 135, "magnetic_order": "none"}, "run_times": {"this_property": ["Our DFT code, r²SCAN single point with Bader charges (18 atoms, 320 k-points): 21 s on 16 vCPUs (AMD EPYC)."]}}